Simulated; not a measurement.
{"material": "amorphous Al₄₂La₄₀Si₁₈ oxide", "family": "silicate, aluminate and oxynitride glasses", "design": {"Al": 42, "Mg": 0, "Sr": 0, "La": 40, "Y": 0, "Sc": 0, "Ta": 0, "Ti": 0, "nitrogen": 0}, "nominal_atomic_percent": {"Al": 16.22, "La": 15.44, "Si": 6.95, "O": 61.39}, "method": "One small cell of this glass, which a learned potential quenched from the melt. r²SCAN in the DFT code relaxed the atoms without spin, in a cell whose volume the potential had set, and HSE06 was run on the result. A gap lies between a cell's highest filled and lowest empty levels at Γ, so tail and defect states count. The formation energy is from the elements' crystals and O₂ and N₂ molecules, with no correction. The quench is many orders of magnitude faster than any real melt's, and the glass has no hydrogen or pores, so a deposited film may be denser or lighter. This composition may crystallise or unmix when it is really melted.", "check_against_measurements": "None of these values has been checked against measurements.", "atoms_in_the_cell": {"Al": 12, "La": 12, "O": 48, "Si": 6}, "shows_crystalline_order": false, "formation_energy_ev_per_atom": -3.369, "r2scan_gap_ev": 4.463, "hse06_gap_ev": 5.579, "relaxation": {"converged": true, "steps": 6, "energy_change_ev": -0.088, "largest_force_left_ev_per_angstrom": 0.029}, "structure_from_the_learned_potential": {"cubic_cell_side_angstrom": 10.364, "positions_angstrom": {"Al": [[9.609, 8.096, 3.378], [1.18, 6.48, 0.285], [0.313, 9.274, 0.48], [7.029, 9.682, 3.02], [9.594, 5.099, 2.682], [7.574, 2.208, 8.668], [7.25, 4.349, 0.661], [0.574, 8.472, 6.024], [3.105, 2.736, 8.045], [1.48, 4.08, 4.848], [4.268, 3.037, 0.598], [7.93, 10.274, 0.123]], "La": [[8.642, 7.248, 8.1], [3.661, 1.02, 5.124], [6.722, 6.528, 4.609], [4.309, 6.057, 9.269], [7.605, 0.11, 6.128], [4.514, 10.081, 9.197], [0.26, 0.902, 3.768], [0.689, 0.565, 7.958], [8.951, 3.836, 6.204], [0.099, 3.334, 10.309], [2.965, 7.531, 3.278], [6.728, 2.505, 3.236]], "O": [[10.25, 4.3, 4.108], [1.677, 2.337, 4.884], [1.389, 2.769, 8.56], [6.46, 8.128, 2.342], [8.81, 6.588, 3.105], [7.547, 0.417, 1.756], [4.917, 5.691, 3.158], [2.53, 7.052, 1.195], [9.496, 9.144, 6.886], [3.362, 4.193, 1.526], [9.627, 0.109, 10.035], [8.647, 1.78, 4.703], [6.444, 4.067, 5.216], [4.576, 8.0, 5.101], [4.104, 3.121, 6.556], [8.341, 9.134, 4.111], [8.093, 3.464, 9.756], [6.694, 8.11, 6.661], [2.675, 10.362, 2.882], [3.104, 0.975, 7.885], [1.942, 10.006, 0.224], [4.403, 2.979, 3.608], [4.054, 3.503, 9.298], [2.614, 5.036, 3.941], [1.881, 5.691, 9.12], [5.188, 10.141, 6.716], [0.153, 7.751, 10.021], [10.29, 9.173, 2.175], [6.062, 0.353, 4.076], [8.315, 4.066, 2.04], [1.342, 4.651, 6.516], [1.415, 10.024, 5.82], [6.879, 0.716, 9.302], [8.383, 5.993, 6.173], [0.831, 7.168, 7.177], [6.767, 6.053, 0.36], [6.598, 2.824, 7.379], [9.887, 5.14, 8.341], [0.26, 5.287, 1.234], [8.997, 1.774, 7.683], [7.611, 8.526, 10.302], [0.655, 7.826, 4.4], [4.221, 8.033, 7.857], [5.065, 8.033, 0.105], [5.442, 5.301, 7.363], [1.161, 1.759, 1.618], [5.92, 3.304, 1.063], [3.775, 1.344, 0.769]], "Si": [[0.954, 5.647, 7.734], [3.884, 4.432, 3.062], [5.581, 3.875, 6.626], [2.403, 0.701, 1.425], [6.491, 7.649, 0.77], [5.094, 8.496, 6.566]]}}, "structure_relaxed_by_dft": {"cubic_cell_side_angstrom": 10.364, "positions_angstrom": {"Al": [[9.6, 8.103, 3.369], [1.165, 6.492, 0.263], [0.31, 9.264, 0.48], [7.024, 9.683, 3.029], [9.596, 5.103, 2.67], [7.592, 2.205, 8.686], [7.241, 4.351, 0.691], [0.597, 8.473, 5.999], [3.13, 2.737, 8.048], [1.483, 4.085, 4.84], [4.268, 3.033, 0.598], [7.947, 10.266, 0.143]], "La": [[8.634, 7.246, 8.046], [3.628, 0.995, 5.146], [6.699, 6.527, 4.61], [4.299, 6.065, 9.307], [7.599, 0.122, 6.127], [4.526, 10.081, 9.191], [0.228, 0.926, 3.721], [0.706, 0.55, 7.969], [8.948, 3.828, 6.184], [0.1, 3.337, 10.266], [2.958, 7.53, 3.266], [6.7, 2.491, 3.241]], "O": [[10.254, 4.286, 4.088], [1.641, 2.331, 4.947], [1.422, 2.77, 8.565], [6.456, 8.136, 2.345], [8.804, 6.594, 3.084], [7.542, 0.423, 1.771], [4.925, 5.658, 3.168], [2.5, 7.089, 1.174], [9.509, 9.161, 6.845], [3.375, 4.215, 1.502], [9.634, 0.114, 10.042], [8.613, 1.787, 4.726], [6.437, 4.089, 5.241], [4.558, 8.006, 5.118], [4.124, 3.137, 6.566], [8.344, 9.147, 4.112], [8.087, 3.48, 9.772], [6.681, 8.086, 6.671], [2.646, 0.004, 2.882], [3.111, 0.978, 7.871], [1.939, 10.005, 0.223], [4.365, 2.951, 3.596], [4.078, 3.501, 9.296], [2.6, 5.027, 3.904], [1.881, 5.688, 9.106], [5.191, 10.129, 6.731], [0.142, 7.757, 9.987], [10.263, 9.188, 2.163], [6.056, 0.344, 4.1], [8.3, 4.059, 2.073], [1.375, 4.683, 6.5], [1.494, 9.995, 5.838], [6.891, 0.714, 9.323], [8.385, 6.003, 6.13], [0.833, 7.18, 7.174], [6.749, 6.052, 0.395], [6.621, 2.779, 7.363], [9.885, 5.143, 8.3], [0.253, 5.284, 1.202], [9.032, 1.791, 7.722], [7.624, 8.52, 10.32], [0.66, 7.835, 4.376], [4.213, 8.029, 7.865], [5.073, 8.029, 0.109], [5.5, 5.28, 7.45], [1.153, 1.761, 1.608], [5.921, 3.291, 1.075], [3.77, 1.341, 0.774]], "Si": [[0.962, 5.656, 7.719], [3.872, 4.419, 3.049], [5.605, 3.875, 6.665], [2.397, 0.702, 1.419], [6.498, 7.653, 0.776], [5.089, 8.487, 6.573]]}}, "run_times": ["a learned potential's quench at 7 K/ps in LAMMPS, 4 melts to a run, 4 runs (399 to 401 atoms): 3,274 to 3,332 s each on 4 vCPUs (AMD EPYC).", "a learned potential's quench of 6 small cells in LAMMPS (80 atoms): 179 s on 4 vCPUs (AMD EPYC).", "r²SCAN relaxation, 6 runs (78 to 80 atoms): 21 to 106 s each on 16 vCPUs (AMD EPYC, Intel Xeon).", "r²SCAN single point, 6 runs (78 to 80 atoms): 8 to 23 s each on 16 vCPUs (Intel Xeon).", "HSE06 single point, 6 runs (78 to 80 atoms): 14 to 28 s each on 16 vCPUs (AMD EPYC, Intel Xeon)."]}